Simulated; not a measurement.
{"series": "Pairs of Mg on a site of Al with a defect on a site of O in θ-Al2O3, at the charge -1", "what_changes": "the partner", "about": "These values are gathered from the members' own records, and the series may have further members that aren't given here. A pair of members is compared in the methods that have both. The methods disagree on it if two put it in opposite orders, each by more than any stated margin, and it's otherwise too close to tell if one is within that margin. Signs are counted likewise. A percentage is null where the mean size is within the margin. Agreement between methods doesn't show that they're right.", "quantities": [{"quantity": "the relaxation volume with the Fermi level tied to the valence band's edge, in Å³", "methods_and_checks": ["Plane-wave PAW DFT, from supercells' stresses, with each method on its own lattice. Against measurements, and as a share of their mean size, HSE06 missed the volumes of 12 dopants in Si, Ge, GaAs and diamond by 20% on average, the pressure shifts of 16 levels in Si, Ge, GaAs and InP by 19%, and the traceless dipoles of 6 defects in Si and diamond by 26%, with every clear sign right. Most of those levels' shifts are largely the band's own. No other host was checked, and so no oxide or nitride."], "members": [{"member": "N on a site of O", "note": "In the search this pair lay above its separated parts at every Fermi level, so it isn't bound, and would last only while they can't move.", "HSE06": 7.9, "DD-r²SCAN": 7.6, "r²SCAN": 7.8}, {"member": "a vacancy of O", "HSE06": 2.6, "DD-r²SCAN": 2.5, "r²SCAN": 2.6}], "agreement": {"margin": 0.7, "all methods": {"on_each_member's_sign": {"agree": 2, "disagree": 0}, "on_each_pair's_order": {"agree": 1, "disagree": 0}}, "DD-r²SCAN against HSE06": {"on_each_member's_sign": {"agree": 2, "disagree": 0}, "on_each_pair's_order": {"agree": 1, "disagree": 0}, "mean_difference": -0.2, "mean_absolute_difference_as_percent_of_the_mean_size": 3.8, "mean_absolute_difference_in_changes_between_members_as_percent_of_their_mean_size": 3.8}, "r²SCAN against HSE06": {"on_each_member's_sign": {"agree": 2, "disagree": 0}, "on_each_pair's_order": {"agree": 1, "disagree": 0}, "mean_difference": -0.05, "mean_absolute_difference_as_percent_of_the_mean_size": 1.0, "mean_absolute_difference_in_changes_between_members_as_percent_of_their_mean_size": 1.9}}}]}